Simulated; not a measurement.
{"material": "amorphous Si₇₈Al₁₇Ta₅ oxide", "family": "silicate, aluminate and oxynitride glasses", "design": {"Al": 17, "Mg": 0, "Sr": 0, "La": 0, "Y": 0, "Sc": 0, "Ta": 5, "Ti": 0, "nitrogen": 0}, "nominal_atomic_percent": {"Si": 26.53, "Al": 5.78, "Ta": 1.7, "O": 65.99}, "method": "One small cell of this glass, which a learned potential quenched from the melt. r²SCAN in the DFT code relaxed the atoms without spin, in a cell whose volume the potential had set, and HSE06 was run on the result. A gap lies between a cell's highest filled and lowest empty levels at Γ, so tail and defect states count. The formation energy is from the elements' crystals and O₂ and N₂ molecules, with no correction. The quench is many orders of magnitude faster than any real melt's, and the glass has no hydrogen or pores, so a deposited film may be denser or lighter. This composition may crystallise or unmix when it is really melted.", "check_against_measurements": "None of these values has been checked against measurements.", "atoms_in_the_cell": {"Al": 5, "O": 52, "Si": 21, "Ta": 1}, "shows_crystalline_order": false, "formation_energy_ev_per_atom": -2.932, "r2scan_gap_ev": 4.619, "hse06_gap_ev": 5.854, "relaxation": {"converged": true, "steps": 6, "energy_change_ev": -0.079, "largest_force_left_ev_per_angstrom": 0.064}, "structure_from_the_learned_potential": {"cubic_cell_side_angstrom": 10.574, "positions_angstrom": {"Al": [[0.29, 1.391, 5.382], [2.615, 1.424, 7.346], [7.961, 5.699, 0.053], [3.452, 4.09, 8.637], [5.608, 2.024, 7.784]], "O": [[8.943, 0.359, 3.326], [5.013, 8.343, 2.039], [9.169, 8.561, 2.99], [2.653, 7.551, 1.526], [5.395, 3.925, 4.059], [6.207, 2.821, 6.412], [3.65, 4.781, 2.327], [8.171, 6.453, 6.639], [1.221, 8.666, 9.361], [1.648, 2.423, 6.209], [1.347, 6.823, 3.752], [7.123, 6.489, 9.115], [3.074, 4.398, 4.978], [2.227, 0.463, 8.748], [7.708, 10.315, 5.632], [2.217, 4.573, 7.547], [4.789, 8.814, 5.48], [4.831, 5.165, 8.443], [0.479, 4.527, 2.828], [6.421, 9.874, 3.542], [9.888, 10.248, 8.546], [7.055, 1.91, 4.151], [9.437, 6.174, 4.242], [7.631, 2.692, 0.84], [7.658, 0.79, 8.035], [7.052, 7.104, 4.379], [3.889, 2.485, 7.921], [0.614, 4.813, 5.47], [6.307, 4.848, 0.121], [0.951, 9.307, 2.708], [0.118, 7.1, 1.475], [9.409, 2.12, 9.427], [9.146, 4.531, 10.388], [10.235, 2.571, 1.303], [4.502, 6.502, 4.052], [0.143, 10.238, 4.982], [2.215, 2.686, 1.881], [6.082, 2.535, 9.344], [9.831, 1.641, 6.775], [3.15, 0.296, 6.13], [3.556, 9.333, 10.444], [3.11, 4.065, 10.335], [0.46, 2.123, 3.827], [4.897, 2.803, 1.152], [9.508, 9.049, 0.294], [7.677, 4.464, 4.975], [5.476, 0.116, 7.221], [4.758, 7.024, 10.393], [9.409, 7.664, 8.658], [3.524, 8.913, 7.873], [8.06, 6.972, 1.161], [7.149, 8.699, 7.674]], "Si": [[7.512, 0.358, 4.108], [1.318, 7.723, 2.386], [0.339, 5.562, 4.056], [10.146, 9.793, 3.542], [0.706, 2.943, 2.488], [9.14, 2.964, 0.206], [5.57, 5.926, 9.591], [1.917, 4.078, 6.069], [4.144, 4.926, 3.87], [8.074, 6.016, 5.061], [4.153, 9.744, 6.625], [7.076, 10.199, 7.087], [6.575, 3.263, 4.932], [9.292, 7.935, 1.493], [9.283, 1.131, 8.175], [3.425, 3.573, 1.251], [2.606, 9.518, 9.119], [6.185, 3.11, 0.234], [10.191, 8.924, 9.388], [3.988, 8.078, 0.814], [8.004, 7.35, 7.944]], "Ta": [[5.574, 8.123, 3.862]]}}, "structure_relaxed_by_dft": {"cubic_cell_side_angstrom": 10.574, "positions_angstrom": {"Al": [[0.282, 1.393, 5.379], [2.635, 1.427, 7.325], [7.978, 5.706, 0.066], [3.477, 4.107, 8.618], [5.622, 2.026, 7.793]], "O": [[8.982, 0.38, 3.349], [4.997, 8.38, 2.042], [9.186, 8.577, 2.999], [2.657, 7.528, 1.536], [5.386, 3.923, 4.05], [6.205, 2.785, 6.392], [3.624, 4.778, 2.331], [8.162, 6.442, 6.64], [1.202, 8.682, 9.365], [1.633, 2.421, 6.226], [1.339, 6.815, 3.753], [7.122, 6.502, 9.126], [3.061, 4.394, 4.965], [2.234, 0.46, 8.719], [7.707, 10.384, 5.648], [2.228, 4.587, 7.539], [4.773, 8.806, 5.462], [4.849, 5.196, 8.417], [0.476, 4.52, 2.824], [6.488, 9.828, 3.551], [9.853, 10.242, 8.53], [7.05, 1.909, 4.103], [9.434, 6.159, 4.248], [7.624, 2.692, 0.858], [7.623, 0.817, 8.05], [7.05, 7.086, 4.374], [3.9, 2.494, 7.9], [0.6, 4.798, 5.468], [6.32, 4.858, 0.123], [0.967, 9.3, 2.721], [0.12, 7.105, 1.472], [9.396, 2.118, 9.437], [9.153, 4.528, 10.411], [10.22, 2.546, 1.317], [4.512, 6.494, 4.023], [0.16, 10.231, 5.004], [2.201, 2.694, 1.839], [6.056, 2.577, 9.357], [9.809, 1.641, 6.779], [3.17, 0.301, 6.111], [3.536, 9.318, 10.431], [3.17, 4.088, 10.325], [0.491, 2.116, 3.821], [4.905, 2.809, 1.192], [9.513, 9.058, 0.303], [7.672, 4.443, 4.989], [5.465, 0.089, 7.236], [4.75, 7.012, 10.415], [9.404, 7.649, 8.68], [3.501, 8.898, 7.856], [8.07, 6.986, 1.17], [7.186, 8.708, 7.649]], "Si": [[7.539, 0.365, 4.094], [1.316, 7.718, 2.39], [0.343, 5.551, 4.056], [10.173, 9.797, 3.56], [0.711, 2.941, 2.481], [9.131, 2.96, 0.221], [5.565, 5.92, 9.598], [1.912, 4.079, 6.069], [4.13, 4.92, 3.864], [8.067, 5.998, 5.06], [4.136, 9.733, 6.616], [7.069, 10.216, 7.088], [6.566, 3.24, 4.913], [9.307, 7.948, 1.506], [9.255, 1.135, 8.178], [3.429, 3.577, 1.248], [2.59, 9.516, 9.103], [6.182, 3.104, 0.26], [10.174, 8.93, 9.394], [3.981, 8.082, 0.819], [8.006, 7.348, 7.943]], "Ta": [[5.568, 8.12, 3.858]]}}, "run_times": ["a learned potential's quench at 7 K/ps in LAMMPS, 4 melts to a run, 4 runs (400 atoms): 3,876 to 3,936 s each on 4 vCPUs (AMD EPYC).", "a learned potential's quench of 6 small cells in LAMMPS (79 atoms): 328 s on 4 vCPUs (AMD EPYC).", "r²SCAN relaxation, 6 runs (79 to 80 atoms): 21 to 51 s each on 16 vCPUs (AMD EPYC).", "r²SCAN single point, 6 runs (79 to 80 atoms): 8 to 11 s each on 16 vCPUs (AMD EPYC).", "HSE06 single point, 6 runs (79 to 80 atoms): 18 to 23 s each on 16 vCPUs (AMD EPYC, Intel Xeon)."]}